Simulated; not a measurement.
{"formula": "KLuTa6Cl18", "space_group": "R3", "property": "orbital make-up of the electronic states", "method": {"name": "r²SCAN, with Löwdin's projections of the states", "program": "our DFT code", "known_error": "In our tests on 61 crystals, our DFT code and VASP agreed within 0.05 eV on a centre and 1 point on a share nine times in ten, but another choice of orbitals often changes a share by 10 to 60% of itself, and typically moves a centre by 0.1 eV, or by 0.3 for an early metal's d and 0.7 for a metal's p."}, "notes": ["Our DFT code projects the states on free atoms' orbitals, made orthogonal by Löwdin's method, and our own script averages over energy, so counts and shares are approximate.", "A shell's centre is the mean energy of the middle 80% of its filled states, over all its element's atoms, and its marks are the means around their 10% and 90% points. Its count includes its share of the bonds, so a formally empty shell has one too.", "Energies are from the valence-band top, and states are counted down to −12 eV, or −17 for K 3p, Lu 5d, Ta 5d and Cl 3p. A shell may have gaps between its marks, so its centre is a mean and needn't be a level. Weight in a distant band can pull a mark far out, and the centre too.", "The shares of the highest filled and the lowest empty state are means over any states that are degenerate with them. Those within 0.3 eV can differ, since a flatter band nearby can outweigh that state.", "The rest of the states lies in shells that aren't named, such as most elements' outer s, or in no orbital, as between the atoms. Most metals' empty p shells aren't projected on, so their neighbours' counts and shares take in part of that weight.", "The d shell of Lu is wide enough to take in part of the neighbours' states, so its weight in the filled states can be too high.", "r²SCAN puts Lu's filled 4f levels too high, so their centre is too shallow.", "These states are calculated without spin–orbit coupling, which would split Lu 4f and Ta 5d.", "The remaining notes are on the crystal's structure and ground state.", "The gap of a halide in r²SCAN is typically 25 to 35% too narrow, by our tests.", "With spin–orbit coupling a gap in r²SCAN is usually too narrow, so it needn't be nearer the real one than the gap without."], "values": {"filled_shells": {"K 3p": {"electrons_per_atom": 6.0, "centre_eV": -14.68, "lower_mark_eV": -14.7, "upper_mark_eV": -14.7}, "Lu 5d": {"electrons_per_atom": 1.7, "centre_eV": null, "lower_mark_eV": null, "upper_mark_eV": -3.5}, "Lu 4f": {"electrons_per_atom": 14.0, "centre_eV": -5.54, "lower_mark_eV": -5.7, "upper_mark_eV": -5.4}, "Ta 5d": {"electrons_per_atom": 3.5, "centre_eV": -3.27, "lower_mark_eV": -6.4, "upper_mark_eV": -1.0}, "Cl 3p": {"electrons_per_atom": 5.4, "centre_eV": -4.67, "lower_mark_eV": -6.4, "upper_mark_eV": -3.1}}, "shares_within_0.3_eV_of_the_valence_band_top_percent": {"Ta 5d": 62, "Cl 3p": 32, "the rest": 6}, "shares_within_0.3_eV_of_the_conduction_band_bottom_percent": {"Ta 5d": 78, "Cl 3p": 17, "the rest": 5}, "shares_of_the_highest_filled_state_percent": {"Ta 5d": 62, "Cl 3p": 33, "the rest": 5}, "shares_of_the_lowest_empty_state_percent": {"Ta 5d": 77, "Cl 3p": 17, "Lu 5d": 1, "the rest": 5}}, "structure": {"cell": {"a": 9.332, "c": 25.333}, "sites": [["K", "3a", 0, 0, 0.0033], ["Lu", "3a", 0, 0, 0.2795], ["Ta", "9b", 0.0428, 0.1951, 0.8269], ["Ta", "9b", 0.1819, 0.7106, 0.4013], ["Cl", "9b", 0.0203, 0.2373, 0.2217], ["Cl", "9b", 0.0518, 0.2336, 0.6701], ["Cl", "9b", 0.0514, 0.2514, 0.4481], ["Cl", "9b", 0.1177, 0.6913, 0.0064], ["Cl", "9b", 0.1337, 0.7172, 0.7799], ["Cl", "9b", 0.1514, 0.718, 0.5581]], "relaxed_in": "r²SCAN", "starting_structure": "a guess, made by putting other elements into another crystal's structure, and relaxing or resizing it with learned potentials"}, "ground_state": {"method": "r²SCAN", "program": "our DFT code", "energy_above_hull_meV_per_atom": 0, "magnetic_order": "none"}, "notes_on_the_results": {"notes": ["Part of Lu 5d lies far down, among the s bands, which pull its lower mark down to −16.2 eV, and can pull its centre too, which comes out at −6.41 eV, so neither is given as a value.", "The highest energy at which K 3p holds most of the states is −14.66 eV, and the next band begins 7.25 eV above that."]}, "run_times": {"this_property": ["Our DFT code, r²SCAN single point with density of states (26 atoms, 4×4×4 k-mesh, 8×8×8 k-mesh for the density of states): 4.2 min on 16 vCPUs (Intel Xeon)."]}}